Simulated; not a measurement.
{"material": "Pm-3m NbRh₃(100) on Fd-3m MgIn₂S₄(100)", "family": "metals on semiconductors and insulators", "design": {"substrate": "MgIn2S4", "film": "NbRh3", "fit": 1}, "method": "One abrupt interface between two stoichiometric slabs in vacuum, at 0 K, with the film strained to the substrate. Indices are on the axes of each space group's standard setting. Each crystal was relaxed beforehand in r²SCAN+rVV10 in VASP. The learned potential PET-MAD ranked its faces and endings, and with D3 chose the arrangement, and but for magnetic metals and some other magnets set the film's thinning and inner displacements and each slab's far face, which DFT holds as they are. r²SCAN+rVV10 in our DFT code (PAW, 480 eV, dipole correction) relaxed up to 6 Å on each side of the interface, and the same atoms of each slab alone, for up to three pairs of endings. The values are those of the pair with the highest work of separation less the cost of its two cuts, which is the potential's less what the bare slabs gain in DFT. Band edges are those of the unstrained bulk crystals in HSE06, plus any spin–orbit shift from r²SCAN in VASP, lined up by the atoms' potentials in each slab's middle, and followed to the interface along any field there.", "check_against_measurements": {"summary": "The barriers were compared with published measurements on 249 pairs, whatever face was measured and with a pair's two barriers related by its measured gap, and were 0.45 eV off for electrons and 0.53 for holes (root mean square), with the largest misses on wide gaps. Their differences between two substrates under one metal beat predicting none, though for electrons only narrowly without the gaps of over 5 eV, but those between two metals on one substrate didn't: they were 0.44 eV off against 0.38, though 70% of those measured at 0.2 eV or more had the right sign. The works were compared with those of 62 pairs, mostly from liquid drops on ceramics or glass and then raised by 28% (the median by which the solid metals' calculated surface energies exceed their liquids' measured surface tensions), and were 0.76 J/m² too high on average, most of all on nitrides, SiC and diamond, and their differences were worse than predicting none (1.04 against 0.54 J/m²). The dipole is unchecked. Where two metals' barriers were calculated to differ by 0.65 eV or more, the measured difference was typically a third of that, so a ranking of metals is the calculation's, and may not hold in real contacts. The 25 electron barriers that were calculated at 0.6 eV or less, with 1.5 eV or more for holes, were 0.5 eV too low on average. About a fifth of the library was added after this comparison: most of its magnets, ordered alloys and semimetals, every crystal of over 24 atoms, and those with Pr, Nd or a noble gas. Eleven electron barriers with those metals, seven of them Cr's, were then 0.77 eV off, or 0.43 without Cr on BN, which was 2.2 eV too low. Three more were stopped unfinished.", "properties": {"electron barrier": {"bar": "missed, with an error in a change of substrate of 0.63 eV, against a bar of 0.40 and 1.31 for predicting no change", "least_change_taken_as_resolved": "0.65 eV"}, "hole barrier": {"bar": "missed, with an error in a change of substrate of 0.80 eV, against a bar of 0.40 and 1.71 for predicting no change", "least_change_taken_as_resolved": "0.8 eV"}}, "failed": {"a barrier's change between two metals on one substrate": "an error of 0.44 eV, against a bar of 0.40 and 0.38 for predicting no change", "work of separation": "an error in a change of 1.04 J/m², against a bar of 0.45 and 0.54 for predicting no change"}}, "known_limit": "Against measurements of liquid metals on crystals with a gap, this method's works of separation did worse than predicting no change. They are those of ideal, clean faces, and can be many times the measured ones, above all on diamond, SiC and nitrides. Our DFT code often warns that a k-mesh, which is shifted off Γ, lacks the crystal's symmetry. For 107 bulk crystals with that warning, the HSE06 gaps were within 0.1 eV of VASP's. Its effect on the slabs is untested.", "warnings": ["Nothing tests how far the two crystals would react in time, or whether this interface could be grown. Other faces, endings or oxygen contents can give very different values."], "caution": "Some of these results are doubtful; see the notes after them.", "substrate": {"formula": "MgIn2S4", "space_group": "Fd-3m", "lattice_lengths_A": [10.764, 10.764, 10.764], "face": "(100)", "cells_in_the_ending": 1, "outer_planes_before_relaxing": "InS₂, Mg at 1.4 Å, In₂S₄ at 2.8 Å (the cut goes through a plane of In₂S₄, and leaves it partly filled, with InS₂)", "on_the_relaxed_bare_face": "each element's outermost atom lies at a depth of 0.0 Å for S, 0.8 Å for In and 2.1 Å for Mg", "hse06_gap_eV": 2.73, "r2scan_rvv10_gap_without_spin_orbit_coupling_eV": 2.16, "spin_orbit_coupling_included": true, "bare_ionisation_energy_eV": 7.51, "bare_electron_affinity_eV": 4.79}, "film": {"formula": "NbRh3", "space_group": "Pm-3m", "lattice_lengths_A": [3.86, 3.86, 3.86], "face": "(100)", "cells_in_the_ending": 1, "outer_planes_before_relaxing": "Rh₂, NbRh at 1.9 Å", "on_the_relaxed_bare_face": "each element's outermost atom lies at a depth of 0.0 Å for Rh and 1.8 Å for Nb", "note": "The lattice lengths are the unstrained crystal's, and the bare levels the strained film's.", "bare_work_function_eV": 4.62}, "fit": "4 cells of NbRh₃(100) on 1 of MgIn₂S₄(100), with [001] along [011], in 57.9 Å² and 97 atoms; the film is strained by −1.4% and −1.4% in the plane and +1.5% along its normal", "values": {"electron_barrier_eV": 0.7, "hole_barrier_eV": 2.03, "work_of_separation_J_per_m2": 2.56, "shortest_distance_across_A": 2.31, "interface_dipole_eV": -0.87}, "standard_errors": {}, "definitions": {"electron_barrier_eV": "The substrate's conduction edge less the Fermi level.", "hole_barrier_eV": "The Fermi level less the substrate's valence edge.", "work_of_separation_J_per_m2": "The energy to part the interface into two relaxed slabs, with the film still strained.", "shortest_distance_across_A": "The shortest distance between an atom of the substrate and one of the film.", "interface_dipole_eV": "How far joining raises the film's levels against the substrate's, from where a common vacuum level puts them."}, "search": ["the learned potential PET-MAD, with D3's dispersion, relaxed 32 placings of 2 pairs of endings, and has a work of separation of 2.52 J/m² for this one", "MgIn₂S₄ ends, before relaxing and in one cell of its face, in InS₂, Mg at 1.4 Å, In₂S₄ at 2.8 Å (the cut goes through a plane of In₂S₄, and leaves it partly filled, with InS₂)", "NbRh₃ ends, before relaxing and in one cell of its face, in Rh₂, NbRh at 1.9 Å"], "other_endings": ["in the same DFT with NbRh₃ ending in NbRh, Rh₂ at 1.9 Å, which ranks 0.17 J/m² behind: electron barrier 0.32 eV, hole barrier 2.41 eV, dipole −0.12 eV and work of separation 2.37 J/m², with a bare work function of 4.98 eV for NbRh₃ and Rh–S nearest across (its joined cell's furthest atom, of In, moved 0.94 Å)"], "bonding": "shortest distance across 2.31 Å (Rh–S, the film's atom first); contacts within 1.17 times their covalent radii and 0.7 Å of both atoms' shortest: Rh–S 13.8 per nm² at 2.31–2.39 Å, Rh–In 6.9 per nm² at 2.61–2.82 Å, Rh–Mg 3.5 per nm² at 2.68–2.95 Å", "structure": {"cell_A": [[7.612, 0.0, 0.0], [0.0, 7.612, 0.0], [0.0, 0.0, 44.8]], "symbols": "S In S Mg S S In In S S Mg S S In In S S Mg S S In In S S Mg S S In In S S Mg S S In In S S Mg S S In In S S Mg S In S Nb Rh Rh Rh Nb Rh Rh Rh Nb Rh Rh Rh Nb Rh Rh Rh Nb Rh Rh Rh Nb Rh Rh Rh Nb Rh Rh Rh Nb Rh Rh Rh Nb Rh Rh Rh Nb Rh Rh Rh Nb Rh Rh Rh Nb Rh Rh Rh", "substrate_atoms": 49, "positions_from_the_learned_potential_A": [[5.64, 0.52, 7.3], [3.84, 1.77, 8.07], [2.02, 3.24, 7.75], [6.57, 0.06, 9.44], [3.93, 5.58, 10.19], [3.9, 1.94, 10.6], [1.96, 3.84, 10.19], [5.65, 3.88, 10.8], [7.51, 2.09, 10.55], [7.6, 5.63, 10.44], [3.84, 7.39, 11.84], [5.9, 3.85, 13.28], [1.86, 3.84, 12.93], [0.11, 5.74, 13.13], [0.07, 1.94, 13.13], [1.84, 0.02, 13.21], [5.88, 7.59, 13.21], [3.81, 3.81, 14.48], [0.0, 1.8, 15.76], [0.0, 5.81, 15.76], [5.71, -0.0, 15.83], [1.9, -0.0, 15.83], [3.81, 5.81, 15.9], [3.81, 1.8, 15.9], [7.61, 3.81, 17.18], [2.01, -0.0, 18.45], [5.61, -0.0, 18.45], [3.81, 1.9, 18.52], [3.81, 5.71, 18.52], [5.61, 3.81, 18.59], [2.01, 3.81, 18.59], [0.0, 0.0, 19.87], [3.78, 5.65, 21.14], [3.87, 2.04, 21.17], [1.96, 3.79, 21.26], [5.71, 3.96, 21.18], [7.57, 2.07, 21.16], [0.08, 5.63, 21.32], [3.72, 0.03, 22.59], [5.91, 3.81, 23.84], [1.99, 3.85, 23.92], [0.14, 5.68, 23.94], [7.01, 1.53, 23.5], [1.64, 0.21, 23.93], [5.61, 7.25, 24.14], [3.96, 4.36, 25.38], [0.79, 5.74, 26.53], [1.06, 1.97, 25.88], [4.61, 1.97, 26.47], [2.75, 3.83, 37.49], [4.65, 1.92, 37.5], [4.65, 3.83, 35.62], [2.75, 1.92, 35.62], [2.75, 3.83, 33.62], [4.65, 1.92, 33.65], [4.65, 3.82, 31.71], [2.75, 1.92, 31.72], [2.74, 3.84, 29.7], [4.68, 1.91, 29.78], [4.65, 3.85, 27.89], [2.77, 1.93, 27.87], [6.55, 3.83, 37.49], [0.85, 1.92, 37.5], [0.84, 3.83, 35.62], [6.55, 1.92, 35.62], [6.55, 3.83, 33.62], [0.85, 1.92, 33.65], [0.84, 3.83, 31.72], [6.56, 1.92, 31.73], [6.57, 3.82, 29.7], [0.84, 1.92, 29.77], [0.85, 3.83, 27.85], [6.56, 1.93, 27.79], [2.75, 0.02, 37.49], [4.65, 5.73, 37.5], [4.65, 0.02, 35.62], [2.75, 5.73, 35.62], [2.75, 0.02, 33.62], [4.65, 5.73, 33.65], [4.65, 0.02, 31.73], [2.74, 5.73, 31.72], [2.76, 0.02, 29.69], [4.64, 5.73, 29.78], [4.65, 7.61, 27.85], [2.79, 5.72, 27.82], [6.55, 0.02, 37.49], [0.85, 5.73, 37.5], [0.84, 0.02, 35.62], [6.55, 5.73, 35.62], [6.55, 0.02, 33.62], [0.85, 5.73, 33.65], [0.84, 0.02, 31.72], [6.56, 5.73, 31.72], [6.54, 0.03, 29.68], [0.84, 5.73, 29.78], [0.85, 0.03, 27.86], [6.51, 5.72, 27.87]], "relaxed_positions_A": [[5.64, 0.52, 7.3], [3.84, 1.77, 8.07], [2.02, 3.24, 7.75], [6.57, 0.06, 9.44], [3.93, 5.58, 10.19], [3.9, 1.94, 10.6], [1.96, 3.84, 10.19], [5.65, 3.88, 10.8], [7.51, 2.09, 10.55], [7.6, 5.63, 10.44], [3.84, 7.39, 11.84], [5.9, 3.85, 13.28], [1.86, 3.84, 12.93], [0.11, 5.74, 13.13], [0.07, 1.94, 13.13], [1.84, 0.02, 13.21], [5.88, 7.59, 13.21], [3.81, 3.81, 14.48], [0.0, 1.8, 15.76], [0.0, 5.81, 15.76], [5.71, 0.0, 15.83], [1.9, 0.0, 15.83], [3.81, 5.81, 15.9], [3.81, 1.8, 15.9], [7.61, 3.81, 17.18], [2.01, 0.0, 18.45], [5.61, 0.0, 18.45], [3.81, 1.9, 18.52], [3.81, 5.71, 18.52], [5.61, 3.81, 18.59], [2.01, 3.81, 18.59], [0.0, 0.0, 19.87], [3.78, 5.65, 21.13], [3.86, 2.03, 21.15], [1.95, 3.78, 21.29], [5.71, 3.96, 21.2], [7.55, 2.06, 21.19], [0.08, 5.62, 21.31], [3.71, 0.03, 22.59], [5.87, 3.83, 23.83], [2.0, 3.86, 23.91], [0.16, 5.69, 23.95], [6.97, 1.56, 23.58], [1.62, 0.24, 23.9], [5.59, 7.22, 24.11], [3.95, 4.47, 25.4], [0.8, 5.72, 26.54], [1.07, 1.92, 25.94], [4.64, 1.94, 26.48], [2.77, 3.8, 37.51], [4.67, 1.9, 37.51], [4.67, 3.8, 35.63], [2.77, 1.9, 35.64], [2.76, 3.81, 33.63], [4.67, 1.9, 33.66], [4.67, 3.8, 31.73], [2.76, 1.9, 31.72], [2.76, 3.82, 29.69], [4.7, 1.89, 29.8], [4.67, 3.82, 27.89], [2.8, 1.91, 27.9], [6.57, 3.8, 37.51], [0.87, 1.9, 37.51], [0.86, 3.8, 35.63], [6.57, 1.9, 35.64], [6.57, 3.81, 33.63], [0.86, 1.9, 33.66], [0.86, 3.8, 31.73], [6.58, 1.9, 31.74], [6.58, 3.8, 29.69], [0.86, 1.9, 29.78], [0.86, 3.82, 27.86], [6.56, 1.9, 27.8], [2.77, -0.0, 37.51], [4.67, 5.71, 37.51], [4.67, -0.0, 35.63], [2.77, 5.71, 35.64], [2.76, -0.0, 33.63], [4.67, 5.71, 33.66], [4.67, -0.01, 31.74], [2.76, 5.71, 31.73], [2.78, -0.01, 29.69], [4.65, 5.7, 29.77], [4.66, 7.61, 27.87], [2.8, 5.7, 27.82], [6.57, -0.0, 37.51], [0.87, 5.71, 37.51], [0.86, -0.0, 35.63], [6.57, 5.71, 35.64], [6.57, -0.0, 33.63], [0.86, 5.71, 33.66], [0.86, 0.01, 31.72], [6.57, 5.71, 31.72], [6.56, 0.01, 29.68], [0.86, 5.71, 29.8], [0.87, -0.01, 27.89], [6.54, 5.71, 27.89]], "largest_force_eV_per_A": 0.046}, "notes_on_the_results": {"warnings": ["MgIn₂S₄'s bare levels, and so the dipole, are those of its partly filled plane, and may be far from a real surface's. So may the line-up, where the crystals hardly bond.", "The joined cell has rearranged, moving an atom of In in MgIn₂S₄ by 2.2 Å, and another search could end elsewhere.", "The crystals have begun to react or mix, and the values include that. These atoms have lost at least half of their shortest bonds to their own crystal, and are bonded to the other: 2 S of MgIn₂S₄ (from In to Rh)."]}, "run_times": ["structure search with the learned potential PET-MAD and D3 (97 atoms): 273 s on 16 vCPUs (AMD EPYC).", "r²SCAN+rVV10 potentials and edges of a bulk crystal in our DFT code (14 atoms): 9 s on 16 vCPUs (AMD EPYC).", "HSE06 band edges of a bulk crystal in our DFT code (14 atoms): 21 s on 16 vCPUs (Intel Xeon).", "r²SCAN+rVV10 relaxation of a slab in our DFT code, 5 runs (48 to 97 atoms): 28 to 294 s each on 16 vCPUs (AMD EPYC, Intel Xeon).", "r²SCAN+rVV10 single point of a slab in our DFT code, 5 runs (48 to 97 atoms): 38 to 293 s each on 16 vCPUs (Intel Xeon)."]}